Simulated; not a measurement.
{"formula": "Hf(P2S6)2", "space_group": "I4_1/a", "property": "infrared spectrum", "method": {"name": "r²SCAN, from the harmonic vibrations at Γ and the Born charges", "program": "dft", "known_error": "In our tests of r²SCAN on 200 measured infrared and Raman lines of 41 crystals, half of the frequencies were within 1.6% and nine in ten within 7%, soft ones worst, but no intensity was compared with a measurement."}, "notes": ["By symmetry, the optical modes are 12Ag + 13Bg + 13Eg, seen in Raman spectra alone; 12Au + 12Eu, seen in infrared spectra alone; and 12Bu, seen in neither.", "Only a few kinds of bond are examined in naming a mode's motion, so it may also stretch others.", "The lines are at their harmonic, transverse frequencies. Stability away from Γ wasn't calculated. Intensities are areas, averaged over directions and for a mole of the formula as it's written. A relative one has the largest as 100, and is null where symmetry forbids the line. Brackets give the direction of the field that is absorbed. Only the main shares of the kinetic energy are given.", "The values leave out spin–orbit coupling.", "The remaining notes are on the crystal's structure and ground state.", "The gap in r²SCAN is typically 20 to 30% too narrow, by our tests."], "caution": "Some of these results are doubtful; see the notes after them.", "structure": {"origin_choice": 2, "cell": {"a": 12.894, "c": 9.678}, "sites": [["Hf", "4a", 0, 0.25, 0.125], ["P", "16f", 0.0063, 0.0696, 0.3786], ["S", "16f", 0.0717, 0.4232, 0.5732], ["S", "16f", 0.0724, 0.3638, 0.9037], ["S", "16f", 0.0881, 0.424, 0.2138]], "relaxed_in": "r²SCAN", "starting_structure": "a guess, made by putting other elements into another crystal's structure, and relaxing or resizing it with learned potentials"}, "values": {"infrared_active_lines": 24, "strongest_line_cm-1": 549, "its_intensity_km_per_mol": 1750, "total_intensity_km_per_mol": 6992, "highest_polar_longitudinal_frequency_cm-1": 627, "lines": [{"frequency_cm-1": 39, "symmetry": "Eg", "relative_intensity": null, "raman_active": true, "kinetic_energy": "S 76%, Hf 17%", "motion": "turns P₂S₆ groups"}, {"frequency_cm-1": 48, "symmetry": "Bu", "relative_intensity": null, "raman_active": false, "kinetic_energy": "S 76%, P 24%", "motion": "shifts P₂S₆ groups"}, {"frequency_cm-1": 56, "symmetry": "Eu (⊥ c)", "relative_intensity": 0, "raman_active": false, "kinetic_energy": "S 80%, P 19%", "motion": "shifts P₂S₆ groups"}, {"frequency_cm-1": 67, "symmetry": "Au (∥ c)", "relative_intensity": 0, "raman_active": false, "kinetic_energy": "S 76%, P 21%", "motion": "shifts P₂S₆ groups"}, {"frequency_cm-1": 72, "symmetry": "Ag", "relative_intensity": null, "raman_active": true, "kinetic_energy": "S 97%", "motion": "turns P₂S₆ groups"}, {"frequency_cm-1": 74, "symmetry": "Eg", "relative_intensity": null, "raman_active": true, "kinetic_energy": "S 72%, Hf 25%", "motion": "turns P₂S₆ groups"}, {"frequency_cm-1": 76, "symmetry": "Bg", "relative_intensity": null, "raman_active": true, "kinetic_energy": "S 91%", "motion": "turns P₂S₆ groups"}, {"frequency_cm-1": 88, "symmetry": "Eu (⊥ c)", "relative_intensity": 2, "raman_active": false, "kinetic_energy": "S 57%, Hf 24%, P 19%", "motion": "shifts P₂S₆ groups"}, {"frequency_cm-1": 91, "symmetry": "Bg", "relative_intensity": null, "raman_active": true, "kinetic_energy": "Hf 52%, S 40%"}, {"frequency_cm-1": 93, "symmetry": "Eg", "relative_intensity": null, "raman_active": true, "kinetic_energy": "S 65%, Hf 22%", "motion": "turns P₂S₆ groups"}, {"frequency_cm-1": 98, "symmetry": "Au (∥ c)", "relative_intensity": 0, "raman_active": false, "kinetic_energy": "S 66%, P 29%", "motion": "shifts P₂S₆ groups"}, {"frequency_cm-1": 105, "symmetry": "Bg", "relative_intensity": null, "raman_active": true, "kinetic_energy": "S 90%"}, {"frequency_cm-1": 106, "symmetry": "Bu", "relative_intensity": null, "raman_active": false, "kinetic_energy": "S 83%, P 17%"}, {"frequency_cm-1": 108, "symmetry": "Eu (⊥ c)", "relative_intensity": 2, "raman_active": false, "kinetic_energy": "S 76%, Hf 21%", "motion": "bends P₂S₆ groups"}, {"frequency_cm-1": 118, "symmetry": "Ag", "relative_intensity": null, "raman_active": true, "kinetic_energy": "S 90%", "motion": "turns P₂S₆ groups"}, {"frequency_cm-1": 122, "symmetry": "Bu", "relative_intensity": null, "raman_active": false, "kinetic_energy": "S 79%, P 21%"}, {"frequency_cm-1": 127, "symmetry": "Eg", "relative_intensity": null, "raman_active": true, "kinetic_energy": "S 97%", "motion": "bends P₂S₆ groups"}, {"frequency_cm-1": 134, "symmetry": "Bg", "relative_intensity": null, "raman_active": true, "kinetic_energy": "S 57%, Hf 29%", "motion": "turns P₂S₆ groups"}, {"frequency_cm-1": 134, "symmetry": "Eu (⊥ c)", "relative_intensity": 2, "raman_active": false, "kinetic_energy": "S 79%, P 17%", "motion": "shifts P₂S₆ groups"}, {"frequency_cm-1": 136, "symmetry": "Au (∥ c)", "relative_intensity": 0, "raman_active": false, "kinetic_energy": "S 94%", "motion": "bends P₂S₆ groups"}, {"frequency_cm-1": 141, "symmetry": "Eg", "relative_intensity": null, "raman_active": true, "kinetic_energy": "S 52%, P 25%, Hf 23%"}, {"frequency_cm-1": 144, "symmetry": "Ag", "relative_intensity": null, "raman_active": true, "kinetic_energy": "S 71%, P 29%", "motion": "turns P₂S₆ groups"}, {"frequency_cm-1": 149, "symmetry": "Au (∥ c)", "relative_intensity": 15, "raman_active": false, "kinetic_energy": "Hf 61%, S 32%", "motion": "stretches Hf–S"}, {"frequency_cm-1": 157, "symmetry": "Ag", "relative_intensity": null, "raman_active": true, "kinetic_energy": "S 91%", "motion": "bends P₂S₆ groups"}, {"frequency_cm-1": 163, "symmetry": "Bu", "relative_intensity": null, "raman_active": false, "kinetic_energy": "S 73%, P 27%", "motion": "shifts P₂S₆ groups"}, {"frequency_cm-1": 166, "symmetry": "Eu (⊥ c)", "relative_intensity": 3, "raman_active": false, "kinetic_energy": "S 69%, Hf 17%", "motion": "bends P₂S₆ groups"}, {"frequency_cm-1": 172, "symmetry": "Bu", "relative_intensity": null, "raman_active": false, "kinetic_energy": "S 86%", "motion": "bends P₂S₆ groups"}, {"frequency_cm-1": 173, "symmetry": "Au (∥ c)", "relative_intensity": 0, "raman_active": false, "kinetic_energy": "S 86%", "motion": "bends P₂S₆ groups"}, {"frequency_cm-1": 176, "symmetry": "Bg", "relative_intensity": null, "raman_active": true, "kinetic_energy": "S 81%"}, {"frequency_cm-1": 181, "symmetry": "Eu (⊥ c)", "relative_intensity": 3, "raman_active": false, "kinetic_energy": "S 90%", "motion": "bends P₂S₆ groups"}, {"frequency_cm-1": 194, "symmetry": "Bu", "relative_intensity": null, "raman_active": false, "kinetic_energy": "S 96%", "motion": "bends P₂S₆ groups"}, {"frequency_cm-1": 195, "symmetry": "Au (∥ c)", "relative_intensity": 0, "raman_active": false, "kinetic_energy": "S 94%", "motion": "bends P₂S₆ groups"}, {"frequency_cm-1": 221, "symmetry": "Bg", "relative_intensity": null, "raman_active": true, "kinetic_energy": "S 81%", "motion": "bends P₂S₆ groups"}, {"frequency_cm-1": 221, "symmetry": "Eg", "relative_intensity": null, "raman_active": true, "kinetic_energy": "S 87%", "motion": "bends P₂S₆ groups"}, {"frequency_cm-1": 225, "symmetry": "Ag", "relative_intensity": null, "raman_active": true, "kinetic_energy": "S 91%", "motion": "bends P₂S₆ groups"}, {"frequency_cm-1": 229, "symmetry": "Eg", "relative_intensity": null, "raman_active": true, "kinetic_energy": "S 73%, P 25%", "motion": "bends P₂S₆ groups"}, {"frequency_cm-1": 235, "symmetry": "Bg", "relative_intensity": null, "raman_active": true, "kinetic_energy": "S 78%, P 16%", "motion": "bends P₂S₆ groups"}, {"frequency_cm-1": 235, "symmetry": "Ag", "relative_intensity": null, "raman_active": true, "kinetic_energy": "S 74%, P 26%", "motion": "bends P₂S₆ groups"}, {"frequency_cm-1": 239, "symmetry": "Bu", "relative_intensity": null, "raman_active": false, "kinetic_energy": "S 93%", "motion": "bends P₂S₆ groups"}, {"frequency_cm-1": 255, "symmetry": "Eu (⊥ c)", "relative_intensity": 4, "raman_active": false, "kinetic_energy": "S 90%", "motion": "bends P₂S₆ groups"}, {"frequency_cm-1": 259, "symmetry": "Bg", "relative_intensity": null, "raman_active": true, "kinetic_energy": "S 86%", "motion": "bends P₂S₆ groups"}, {"frequency_cm-1": 259, "symmetry": "Au (∥ c)", "relative_intensity": 0, "raman_active": false, "kinetic_energy": "S 93%", "motion": "bends P₂S₆ groups"}, {"frequency_cm-1": 261, "symmetry": "Eg", "relative_intensity": null, "raman_active": true, "kinetic_energy": "S 81%", "motion": "bends P₂S₆ groups"}, {"frequency_cm-1": 265, "symmetry": "Ag", "relative_intensity": null, "raman_active": true, "kinetic_energy": "S 84%, P 16%", "motion": "bends P₂S₆ groups"}, {"frequency_cm-1": 270, "symmetry": "Eu (⊥ c)", "relative_intensity": 30, "raman_active": false, "kinetic_energy": "S 88%", "motion": "bends P₂S₆ groups"}, {"frequency_cm-1": 271, "symmetry": "Au (∥ c)", "relative_intensity": 34, "raman_active": false, "kinetic_energy": "S 86%", "motion": "bends P₂S₆ groups"}, {"frequency_cm-1": 297, "symmetry": "Bu", "relative_intensity": null, "raman_active": false, "kinetic_energy": "S 98%", "motion": "bends P₂S₆ groups"}, {"frequency_cm-1": 325, "symmetry": "Bg", "relative_intensity": null, "raman_active": true, "kinetic_energy": "S 72%, P 28%", "motion": "bends P₂S₆ groups"}, {"frequency_cm-1": 333, "symmetry": "Eg", "relative_intensity": null, "raman_active": true, "kinetic_energy": "S 74%, P 26%", "motion": "bends P₂S₆ groups"}, {"frequency_cm-1": 340, "symmetry": "Ag", "relative_intensity": null, "raman_active": true, "kinetic_energy": "S 79%, P 21%", "motion": "bends P₂S₆ groups"}, {"frequency_cm-1": 370, "symmetry": "Ag", "relative_intensity": null, "raman_active": true, "kinetic_energy": "P 52%, S 48%", "motion": "stretches P–S antisymmetrically"}, {"frequency_cm-1": 371, "symmetry": "Eg", "relative_intensity": null, "raman_active": true, "kinetic_energy": "P 52%, S 48%", "motion": "stretches P–S antisymmetrically"}, {"frequency_cm-1": 371, "symmetry": "Bg", "relative_intensity": null, "raman_active": true, "kinetic_energy": "P 52%, S 47%", "motion": "stretches P–S antisymmetrically"}, {"frequency_cm-1": 382, "symmetry": "Au (∥ c)", "relative_intensity": 27, "raman_active": false, "kinetic_energy": "S 86%", "motion": "stretches P–S"}, {"frequency_cm-1": 382, "symmetry": "Eu (⊥ c)", "relative_intensity": 28, "raman_active": false, "kinetic_energy": "S 85%", "motion": "stretches P–S"}, {"frequency_cm-1": 388, "symmetry": "Bu", "relative_intensity": null, "raman_active": false, "kinetic_energy": "S 87%", "motion": "stretches P–S"}, {"frequency_cm-1": 429, "symmetry": "Ag", "relative_intensity": null, "raman_active": true, "kinetic_energy": "S 98%", "motion": "stretches P–S symmetrically"}, {"frequency_cm-1": 430, "symmetry": "Bg", "relative_intensity": null, "raman_active": true, "kinetic_energy": "S 99%", "motion": "stretches P–S symmetrically"}, {"frequency_cm-1": 431, "symmetry": "Eg", "relative_intensity": null, "raman_active": true, "kinetic_energy": "S 99%", "motion": "stretches P–S symmetrically"}, {"frequency_cm-1": 535, "symmetry": "Au (∥ c)", "relative_intensity": 15, "raman_active": false, "kinetic_energy": "P 58%, S 42%", "motion": "stretches P–S"}, {"frequency_cm-1": 536, "symmetry": "Eu (⊥ c)", "relative_intensity": 1, "raman_active": false, "kinetic_energy": "P 58%, S 42%", "motion": "stretches P–S"}, {"frequency_cm-1": 538, "symmetry": "Bu", "relative_intensity": null, "raman_active": false, "kinetic_energy": "P 59%, S 41%", "motion": "stretches P–S"}, {"frequency_cm-1": 549, "symmetry": "Au (∥ c)", "relative_intensity": 98, "raman_active": false, "kinetic_energy": "P 53%, S 47%", "motion": "stretches P–S"}, {"frequency_cm-1": 549, "symmetry": "Eu (⊥ c)", "relative_intensity": 100, "raman_active": false, "kinetic_energy": "P 51%, S 49%", "motion": "stretches P–S"}, {"frequency_cm-1": 567, "symmetry": "Bu", "relative_intensity": null, "raman_active": false, "kinetic_energy": "P 54%, S 46%", "motion": "stretches P–S"}, {"frequency_cm-1": 595, "symmetry": "Bg", "relative_intensity": null, "raman_active": true, "kinetic_energy": "P 62%, S 38%", "motion": "stretches P–S"}, {"frequency_cm-1": 604, "symmetry": "Eg", "relative_intensity": null, "raman_active": true, "kinetic_energy": "P 64%, S 36%", "motion": "stretches P–S"}, {"frequency_cm-1": 606, "symmetry": "Ag", "relative_intensity": null, "raman_active": true, "kinetic_energy": "P 61%, S 39%", "motion": "stretches P–S antisymmetrically"}, {"frequency_cm-1": 612, "symmetry": "Bu", "relative_intensity": null, "raman_active": false, "kinetic_energy": "P 59%, S 41%", "motion": "stretches P–S antisymmetrically"}, {"frequency_cm-1": 618, "symmetry": "Eu (⊥ c)", "relative_intensity": 34, "raman_active": false, "kinetic_energy": "P 59%, S 40%", "motion": "stretches P–S antisymmetrically"}, {"frequency_cm-1": 619, "symmetry": "Ag", "relative_intensity": null, "raman_active": true, "kinetic_energy": "P 64%, S 36%", "motion": "stretches P–S symmetrically"}, {"frequency_cm-1": 625, "symmetry": "Au (∥ c)", "relative_intensity": 0, "raman_active": false, "kinetic_energy": "P 59%, S 41%", "motion": "stretches P–S antisymmetrically"}, {"frequency_cm-1": 626, "symmetry": "Eg", "relative_intensity": null, "raman_active": true, "kinetic_energy": "P 60%, S 39%", "motion": "stretches P–S"}, {"frequency_cm-1": 628, "symmetry": "Bg", "relative_intensity": null, "raman_active": true, "kinetic_energy": "P 61%, S 39%", "motion": "stretches P–S"}]}, "ground_state": {"method": "r²SCAN", "program": "dft", "energy_above_hull_meV_per_atom": 7, "magnetic_order": "none"}, "notes_on_the_results": {"notes": ["The second strongest line, at 549 cm⁻¹, is 98% as strong as the strongest, so a small error could make them change places.", "The Born charges, as means over directions and each element's atoms, are 4.00 for Hf, 2.70 for P and −1.23 for S. A line's dipole needn't follow from the mean Born charges, since their principal values run from 0.95 to 5.36 for P and from −2.72 to −0.17 for S."]}, "run_times": {"this_property": ["r²SCAN DFPT Γ-point phonons, permittivity and Born charges with their ground state (34 atoms, 3×3×3 k-mesh, further k-points of its own for the field's response): 3.3 min on 16 vCPUs (Intel Xeon)."]}}